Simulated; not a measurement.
{"capacitor": "A film of wurtzite Al₀.₆₇Sc₀.₃₃N (0001), 8 cation planes thick, at the polar bulk's lattice, between N-ended TaN(111) electrodes", "model": "It's a periodic stack at 0 K, which starts as one domain with abrupt, coherent interfaces, though the search may move their outermost anions. One slab of the electrode joins the film's top to the next image's bottom, which shorts the capacitor. The cell's area is 27.6 Å², each plane has 3 of the film's cations, and the electrodes are strained onto it. The alloy is one ordered arrangement, with the same composition in every layer, and its rarer cations in zigzag chains of neighbours across the film, so its gap can differ from a random alloy's. Unless a change is named, the film starts stoichiometric, in whole bilayers. Polarisation is counted from the flat, layered form's, so it points to the metal-polar face.", "method": "Plane-wave PAW DFT in VASP 6.6.1 at 520 eV, with 6 irreducible k-points, Gaussian smearing of 0.15 eV and no spin. For each face the learned potential PET-MAD proposed structures, from a basin-hopping search of the registry and the outermost atoms' places, at one orientation of the electrode. Where it found several low ones, they were ranked by three DFT steps each, in a film of 6 cation planes whose middle was held as in the bulk. The whole stack's atoms and its third cell vector were then relaxed in r²SCAN+rVV10, with PET-MAD proposing the steps. Every other method is a single point on that structure. A barrier is the distance from the Fermi level to the film's band edge, extrapolated to its outermost cations along the straight line of the electrostatic potential at its middle's atoms, whose slope is the field. In a polar (001) fluorite that line is fitted with a tail from each face, which falls to 31% a plane, so its field is the one that the middle would have without the faces' distortions. r²SCAN+rVV10's edges are those of a crystal that repeats the film's middle, on a Γ-centred mesh and without spin–orbit coupling. Each other method's edges are those, moved by its difference from r²SCAN+rVV10 in the bulk. r²SCAN+rVV10, PBEsol, LDA and RPBE, whose gaps are too small, are each self-consistent in the whole stack, as is TASK, whose gap is wider. The values with HSE06's edges keep r²SCAN+rVV10's potential and Fermi level in the stack. Here HSE06 is also self-consistent in the whole stack, electrode included, on a coarser mesh of 2 irreducible k-points. Its difference from r²SCAN+rVV10 on that mesh is added to r²SCAN+rVV10's values on the usual one. A hybrid isn't reliable in metals, so neither HSE06 value is a reference for the other. As a second code, Quantum ESPRESSO 7.5 repeats PBEsol on the same structure and k-points, with PseudoDojo's norm-conserving pseudopotentials at 84 Ry.", "known_errors": "These ideal interfaces miss our marks against measured ones, which are rough, oxidised and full of defects. Our 52 barriers with HSE06's edges are a mean of 0.6 eV (28%) off, counting three that we couldn't calculate as wholly wrong, and their changes between electrodes 0.47 eV (94%), with 71% of signs right. In GaN the Fermi level always came out too near the valence band, by up to 1.2 eV. In our own tests, HSE06 in the whole stack differed from its edges alone by a mean of 0.15 eV, and by up to 0.7 (25%). An electrode twice as thick moved two stacks' barriers by up to 0.07 eV (3%), and Quantum ESPRESSO matched VASP's PBEsol barriers to a mean of 0.01 eV (under 1%). Faces of nearly the same energy can have very different barriers, and the search can miss a lower one. Between HfO₂, Hf₀.₅Zr₀.₅O₂ and ZrO₂ on one electrode, beyond the usual shift between those films, 30% of the barriers differed by over 0.25 eV (14% of their mean), and the worst by 2.5 eV, which can reverse the change on switching. So such a difference may come from the face that was found, and not from the film or electrode.", "doubts": ["The electrode is strained by up to 5.4%."], "the_film's_bulk": {"lattice": "stress-free", "atoms_in_its_cell": 12, "that_cell's_r²SCAN+rVV10_edges_A": [5.636, 5.657, 4.96], "angles_deg": [90.0, 90.0, 119.9], "gaps_eV": {"r²SCAN+rVV10": 3.28, "PBEsol": 2.8, "LDA": 2.75, "RPBE": 2.94, "TASK": 3.93, "HSE06": 4.2}, "the_polar_phase's_r²SCAN+rVV10_polarisation_across_the_film_uC_per_cm2": 106.3, "its_PBEsol_optical_permittivity": 5.7}, "the_electrodes": {"crystal": "rock-salt TaN", "face": "N-ended TaN(111)", "r²SCAN+rVV10_bulk_a_b_c_A": [4.387, 4.387, 4.387], "principal_strains_to_fit_the_film_percent": [5.4, 4.9], "atomic_planes": 7, "atoms_in_its_first_plane": {"N": 3}}, "outcome_polarised_upwards": "It stays polar, with 101% of the bulk's polarisation across its middle.", "barriers_at_the_bottom_and_top_eV": {"HSE06's edges on r²SCAN+rVV10's line-up": {"for_electrons": [1.67, 1.63], "for_holes": [2.58, 2.62]}, "r²SCAN+rVV10": {"for_electrons": [1.34, 1.29], "for_holes": [2.0, 2.05]}, "PBEsol": {"for_electrons": [1.13, 1.07], "for_holes": [1.72, 1.78]}, "LDA": {"for_electrons": [1.12, 1.05], "for_holes": [1.68, 1.75]}, "RPBE": {"for_electrons": [1.21, 1.14], "for_holes": [1.79, 1.85]}, "TASK": {"for_electrons": [1.64, 1.65], "for_holes": [2.34, 2.33]}, "HSE06 in the whole stack": {"for_electrons": [1.66, 1.7], "for_holes": [2.59, 2.55]}, "PBEsol in Quantum ESPRESSO": {"for_electrons": [1.14, 1.07], "for_holes": [1.72, 1.79]}}, "upward_field_in_the_film_MV_per_cm": {"TASK": 0.0}, "barriers_on_the_coarser_mesh_eV": {"r²SCAN+rVV10": {"for_electrons": [1.32, 1.32], "for_holes": [2.02, 2.02]}, "HSE06": {"for_electrons": [1.65, 1.73], "for_holes": [2.61, 2.52]}}, "notes_on_the_results": {"doubts": ["In this stack, the bottom electrode's plane 2, counted from the film, rearranged, with atoms 0.7 Å (rms) from its crystal's sites."]}, "run_times": ["search for an interface's structure with the learned potential PET-MAD, 2 runs (45 atoms): 140 to 224 s each on 32 vCPUs (AMD EPYC, Intel Xeon).", "first relaxation of a capacitor with the learned potential PET-MAD, 3 runs (57 to 69 atoms): 16 to 18 s each on 8 vCPUs (AMD EPYC, Intel Xeon).", "PBEsol single points of a capacitor, and of a crystal that repeats its film's middle, in Quantum ESPRESSO (69 atoms): 622 s on 32 vCPUs (AMD EPYC)."]}